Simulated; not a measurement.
{"subject": "Diffusion of N along the coincidence interface of Rh(111) with β-Si3N4(0001)", "series": ["Solutes and the host's own atoms diffusing along the coincidence interface of Rh(111) with β-Si3N4(0001), in which the moving element changes", "Diffusion of N along interfaces of Rh (fcc), in which the liner or cap changes"], "method": "Plane-wave PAW r²SCAN, at a cutoff of 510 eV, with no spin–orbit coupling, zero-point energy, tunnelling or entropy. The periodic cell has 293 sites and one defect, 13.4 Å from its images. Its size is fixed, as are the atoms at its second interface, 10.7 Å away through the Rh and 12.0 Å on the other side. The perfect crystal's cell has 108 sites, and meshes that are about as dense. A learned potential proposed the defect's forms and the hops between them, some of several atoms at once, from 4.4 Å into the Rh, where heights are negative, to 1.0 Å beyond the interface. The guest wasn't tried on the sites of the Si3N4 or inside that, where it may lie lower. An optimiser of ours then relaxed on r²SCAN's forces the forms that might be lowest, and the forms and saddles of the lowest routes, aiming at 0.03 eV/Å, on 2 k-points and with a Gaussian smearing of 0.25 eV. Those runs had no spin. Hops in which atoms pass from site to site in a ring round the cell were left out. Each relaxed hop was traced from end to end, in steps that move no atom by more than about 1 Å, so a short one may have no points but its ends and its top. No frequencies were calculated. Each energy is a single point on 19 k-points, with a search for lower electronic states, extrapolated from a smearing of 0.15 eV. There the program solves a few k-points and interpolates to the rest, and the search's trials take a coarser mesh. The other methods are such single points on r²SCAN's deciding structures, on 19 k-points, scaled to their own volume of Rh: PBEsol (480 eV, lengths × 0.9943) and RPBE (480 eV, lengths × 1.0142). Lengths, charges and moments are r²SCAN's. A route is a chain of hops that carries N on without end, at least partly along the named direction, and its migration barrier is its highest point over that defect's lowest form. Each activation energy counts from the lowest state in its own cell, so where the interface binds the mover it can have a higher one than the crystal and still carry more. An activation energy adds the cost of forming that defect from the lowest state of N in the same cell, with the host's atoms taken from or given to the perfect crystal. N was made to travel only as an interstitial.", "known_errors": "In random cases without a gap, a second search, twice as hard and on another potential, changed the easiest direction's value by 0.03 eV on average (2% of the mean value), and by over 0.1 eV in 4 of 32, and the other direction's by 0.02 eV on average (1% of the mean value), and by over 0.1 eV in 3 of 32. In tests, mostly of metals' grain boundaries, a new search in a cell of about twice the area changed the easiest direction's value by 0.15 eV on average (8% of the mean value), and by over 0.1 eV in 7 of 12, and the other direction's by 0.13 eV on average (6% of the mean value), and by over 0.1 eV in 3 of 11. One ordered boundary or interface at 0 K isn't a real one, which is more disordered and has many routes.", "lab_check": "This sort missed its lab check, of activation energies along wires' interfaces. Differences between liners or caps were off by 0.39 eV, or 128% of their measured size. Real liners and caps are often amorphous, and ours are crystals.", "clean_interface": {"method": "r²SCAN", "surface_cells_of_wire_and_partner": [25, 3], "angle_between_their_shortest_lattice_vectors_deg": 30.0, "wire_strain_percent": 0, "partner_principal_strains_percent": [2.0, 2.0], "wire_thickness_A": 10.7, "partner_thickness_A": 12.0, "wire_atoms_in_a_full_layer": 25, "wire_atoms_added_at_the_interface": 0, "wires_outer_layers": [{"atoms": 25, "spacing_from_the_partners_first_layer_A": 1.95}], "pairs_across_the_interface": {"Rh-N": {"shortest_A": 2.08, "within_2.56_A": {"pairs_per_nm2": 11.5, "mean_A": 2.2}}, "Rh-Si": {"shortest_A": 2.26, "within_3.04_A": {"pairs_per_nm2": 19.2, "mean_A": 2.67}}}, "work_of_separation_J_m2": 2.5, "work_of_parting_one_layer_within_the_wire_J_m2": 3.88, "found_by": "learned potentials' searches over translations and the number of the wire's atoms, with the lowest forms relaxed in r²SCAN. The orientation and termination were chosen, and the interface was kept sharp."}, "in_the_perfect_crystal": [{"defect": "N on a site", "searched": {"PET-MAD": {"starts": 5, "forms": 2}, "r²SCAN": {"forms": 2}}, "forms": [{"form": "A", "N": {"neighbours_A": {"Rh": [1.96, 1.97, 1.97, 1.97, 1.97]}, "next_atom_beyond_those_A": 3.33, "Voronoi_volume_A3": 10.8, "from_the_nearest_Rh_site_A": 1.89, "Bader_charge_e": -0.85}, "over_the_lowest_form_eV": {"r²SCAN": 0.0}}], "lowest_form_over_the_lowest_state_of_N_here_eV": {"r²SCAN": 0.94, "PBEsol": 1.16, "RPBE": 0.86}}, {"defect": "N as an interstitial", "searched": {"PET-MAD": {"starts": 23, "forms": 2, "paths": 8}, "r²SCAN": {"forms": 2, "paths": 1}}, "forms": [{"form": "A", "N": {"neighbours_A": {"Rh": [2.0, 2.0, 2.0, 2.0, 2.0, 2.0]}, "next_atom_beyond_those_A": 3.35, "Voronoi_volume_A3": 8.0, "Bader_charge_e": -0.91}, "over_the_lowest_form_eV": {"r²SCAN": 0.0}}, {"form": "B", "N": {"neighbours_A": {"Rh": [1.86, 1.86, 1.86, 1.86]}, "next_atom_beyond_those_A": 3.18, "Voronoi_volume_A3": 9.7, "Bader_charge_e": -0.79}, "over_the_lowest_form_eV": {"r²SCAN": 0.11}}], "lowest_form_over_the_lowest_state_of_N_here_eV": {"r²SCAN": 0.0, "PBEsol": 0.0, "RPBE": 0.0}, "main_hops": [{"hop": 1, "between_forms": ["A", "B"], "atoms_that_move_A": [["N", 1.64]], "N_at_the_top": {"neighbours_A": {"Rh": [1.82, 1.82, 1.82]}, "next_atom_beyond_those_A": 2.45, "Voronoi_volume_A3": 9.1, "Bader_charge_e": -0.81}, "top_over_its_two_ends_eV": {"r²SCAN": [1.24, 1.13]}, "top_over_the_lowest_form_eV": {"r²SCAN": 1.24}}], "lowest_route_in_any_direction": {"hops_in_a_repeat": 2, "repeat_A": 2.69, "highest_hop": 1, "migration_barrier_eV": {"r²SCAN": 1.24, "PBEsol": 1.4, "RPBE": 1.13}}}], "at_the_interface": [{"defect": "N on a site", "searched": {"PET-MAD": {"starts": 34, "forms": 20}, "r²SCAN": {"forms": 4}}, "forms": [{"form": "A", "N": {"height_A": -0.38, "neighbours_A": {"Si": [1.71], "Rh": [1.83, 1.87]}, "next_atom_beyond_those_A": 2.68, "Voronoi_volume_A3": 12.6, "from_the_nearest_Rh_site_A": 1.6, "Bader_charge_e": -1.29}, "over_the_lowest_form_eV": {"r²SCAN": 0.0}}], "lowest_form_over_the_lowest_state_of_N_here_eV": {"r²SCAN": 0.57, "PBEsol": 0.59, "RPBE": 0.47}}, {"defect": "N as an interstitial", "searched": {"PET-MAD": {"starts": 188, "forms": 81, "paths": 778}, "r²SCAN": {"forms": 11, "paths": 8, "further_tops_looked_at": 17}}, "forms": [{"form": "A", "N": {"height_A": -0.27, "neighbours_A": {"Si": [1.72], "Rh": [1.88, 1.92, 1.98]}, "next_atom_beyond_those_A": 2.69, "Voronoi_volume_A3": 10.0, "Bader_charge_e": -1.32}, "over_the_lowest_form_eV": {"r²SCAN": 0.0}}, {"form": "B", "N": {"height_A": -2.19, "neighbours_A": {"Rh": [1.86, 1.91, 1.91, 1.91]}, "next_atom_beyond_those_A": 2.89, "Voronoi_volume_A3": 9.7, "Bader_charge_e": -0.76}, "atoms_between_sites": ["N", "Rh"], "over_the_lowest_form_eV": {"r²SCAN": 0.59}}, {"form": "C", "N": {"height_A": -2.33, "neighbours_A": {"Rh": [1.88, 1.89, 1.89, 1.91]}, "next_atom_beyond_those_A": 2.83, "Voronoi_volume_A3": 9.7, "Bader_charge_e": -0.78}, "over_the_lowest_form_eV": {"r²SCAN": 0.72}}, {"form": "D", "N": {"height_A": -1.95, "neighbours_A": {"Rh": [1.96, 1.99, 2.0, 2.03, 2.04, 2.11]}, "next_atom_beyond_those_A": 3.14, "Voronoi_volume_A3": 8.3, "Bader_charge_e": -0.94}, "over_the_lowest_form_eV": {"r²SCAN": 0.72}}, {"form": "E", "N": {"height_A": -2.35, "neighbours_A": {"Rh": [1.87, 1.88, 1.89, 1.91]}, "next_atom_beyond_those_A": 2.97, "Voronoi_volume_A3": 9.8, "Bader_charge_e": -0.79}, "over_the_lowest_form_eV": {"r²SCAN": 0.82}}, {"form": "F", "N": {"height_A": -1.77, "neighbours_A": {"Rh": [1.88, 1.99, 1.99, 2.04, 2.13]}, "next_atom_beyond_those_A": 2.67, "Voronoi_volume_A3": 9.2, "Bader_charge_e": -0.82}, "atoms_between_sites": ["N", "Rh"], "host_atoms_well_off_their_sites": 1, "over_the_lowest_form_eV": {"r²SCAN": 1.09}}, {"form": "G", "N": {"height_A": -2.01, "neighbours_A": {"Rh": [1.97, 1.98, 1.99, 1.99, 2.01, 2.1]}, "next_atom_beyond_those_A": 3.19, "Voronoi_volume_A3": 8.1, "Bader_charge_e": -0.89}, "over_the_lowest_form_eV": {"r²SCAN": 1.21}}], "lowest_form_over_the_lowest_state_of_N_here_eV": {"r²SCAN": 0.0, "PBEsol": 0.0, "RPBE": 0.0}, "main_hops": [{"hop": 1, "between_forms": ["B", "G"], "atoms_that_move_A": [["N", 1.57]], "N_at_the_top": {"height_A": -1.69, "neighbours_A": {"Rh": [1.86, 1.96, 2.0, 2.05, 2.09]}, "next_atom_beyond_those_A": 2.56, "Voronoi_volume_A3": 8.9, "Bader_charge_e": -0.84}, "top": "A saddle that converged only to 0.22 eV/Å.", "top_over_its_two_ends_eV": {"r²SCAN": [0.8, 0.18]}, "top_over_the_lowest_form_eV": {"r²SCAN": 1.39}}, {"hop": 2, "between_forms": ["D", "E"], "atoms_that_move_A": [["N", 1.58]], "N_at_the_top": {"height_A": -2.09, "neighbours_A": {"Rh": [1.83, 1.85, 1.88]}, "next_atom_beyond_those_A": 2.29, "Voronoi_volume_A3": 9.5, "Bader_charge_e": -0.81}, "top_over_its_two_ends_eV": {"r²SCAN": [0.72, 0.62]}, "top_over_the_lowest_form_eV": {"r²SCAN": 1.44}}, {"hop": 3, "between_forms": ["F", "C"], "atoms_that_move_A": [["N", 2.04]], "N_at_the_top": {"height_A": -2.02, "neighbours_A": {"Rh": [1.85, 1.88, 1.93]}, "next_atom_beyond_those_A": 2.21, "Voronoi_volume_A3": 9.5, "Bader_charge_e": -0.8}, "top_over_its_two_ends_eV": {"r²SCAN": [0.41, 0.78]}, "top_over_the_lowest_form_eV": {"r²SCAN": 1.5}}, {"hop": 4, "between_forms": ["E", "G"], "atoms_that_move_A": [["N", 1.52]], "N_at_the_top": {"height_A": -2.03, "neighbours_A": {"Rh": [1.83, 1.87, 1.92]}, "next_atom_beyond_those_A": 2.22, "Voronoi_volume_A3": 9.4, "Bader_charge_e": -0.82}, "top_over_its_two_ends_eV": {"r²SCAN": [0.7, 0.31]}, "top_over_the_lowest_form_eV": {"r²SCAN": 1.52}}], "lowest_route_along_[-101]": {"hops_in_a_repeat": 16, "repeat_A": {"[-101]": 6.72, "[1-21]": 11.63}, "highest_hop": 4, "migration_barrier_eV": {"r²SCAN": 1.52, "PBEsol": 1.33, "RPBE": 1.39}}, "lowest_route_along_[1-21]": {"hops_in_a_repeat": 16, "repeat_A": {"[-101]": 6.72, "[1-21]": 11.63}, "highest_hop": 4, "migration_barrier_eV": {"r²SCAN": 1.52, "PBEsol": 1.33, "RPBE": 1.39}}}], "result": {"in the perfect crystal": {"carried_in_r²SCAN_by": "N as an interstitial", "activation_energy_eV": {"r²SCAN": 1.24, "PBEsol": 1.4, "RPBE": 1.13}}, "along [-101]": {"carried_in_r²SCAN_by": "N as an interstitial", "activation_energy_eV": {"r²SCAN": 1.52, "PBEsol": 1.33, "RPBE": 1.39}}, "along [1-21]": {"carried_in_r²SCAN_by": "N as an interstitial", "activation_energy_eV": {"r²SCAN": 1.52, "PBEsol": 1.33, "RPBE": 1.39}}, "segregation_energy_eV_negative_if_bound": {"r²SCAN": -1.44, "PBEsol": -1.05, "RPBE": -1.28}, "easiest_top_over_the_lowest_state_in_the_perfect_crystal_eV": {"r²SCAN": 0.07, "PBEsol": 0.28, "RPBE": 0.11}, "easiest_direction_less_the_perfect_crystal_eV": {"r²SCAN": 0.28, "PBEsol": -0.06, "RPBE": 0.26}, "agreement": "The methods disagree on the sign. In PBEsol the activation energy is lower along the interface. In r²SCAN and RPBE the activation energy is higher along the interface. They span 0.34 eV, or 121% of the largest.", "with_the_segregation_energy_counted": {"about": "That difference plus the segregation energy is the change in the activation energy of the flux of N, while it's dilute and in equilibrium with the perfect crystal. A strongly bound one soon fills its sites, and then gains less.", "easiest_direction_less_the_perfect_crystal_eV": {"r²SCAN": -1.16, "PBEsol": -1.12, "RPBE": -1.02}, "agreement": "The methods agree on the sign. In r²SCAN, PBEsol and RPBE that flux has a lower activation energy along the interface. They span 0.14 eV, or 12% of the largest."}, "log10_rates": {"about": "The common logarithm of (kT/h) exp(−E/kT), per second, with that activation energy as E. The prefactor is assumed, and entropies and correlation are left out, so it may be off by a few powers of ten.", "at_100_C": {"easiest direction": {"r²SCAN": -7.6, "PBEsol": -5.1, "RPBE": -5.9, "spread": 2.5}, "perfect crystal": {"r²SCAN": -3.9, "PBEsol": -6.0, "RPBE": -2.4, "spread": 3.6}}, "at_400_C": {"easiest direction": {"r²SCAN": 1.8, "PBEsol": 3.2, "RPBE": 2.7, "spread": 1.4}, "perfect crystal": {"r²SCAN": 3.9, "PBEsol": 2.7, "RPBE": 4.7, "spread": 2.0}}}}, "structures": {"of": "N as an interstitial, at the interface, relaxed in r²SCAN", "cell_A": [[13.4368, 0.0, 0.0], [-6.7184, 11.6366, 0.0], [0.0, 0.0, 22.7301]], "interface_at_z_A": 11.37, "symbols": "Rh Rh Rh Rh Rh Rh Rh Rh Rh Rh Rh Rh Rh Rh Rh Rh Rh Rh Rh Rh Rh Rh Rh Rh Rh Si Si Si N N N N Si Si Si N N N N Si Si Si N N N N Si Si Si N N N N Si Si Si N N N N Si Si Si N N N N Rh Rh Rh Rh Rh Rh Rh Rh Rh Rh Rh Rh Rh Rh Rh Rh Rh Rh Rh Rh Rh Rh Rh Rh Rh Rh Rh Rh Rh Rh Rh Rh Rh Rh Rh Rh Rh Rh Rh Rh Rh Rh Rh Rh Rh Rh Rh Rh Rh Rh Rh Rh Rh Rh Rh Rh Rh Rh Rh Rh Rh Rh Rh Rh Rh Rh Rh Rh Rh Rh Rh Rh Rh Rh Rh Rh Rh Rh Rh Rh Rh Rh Rh Rh Rh Rh Rh Rh Rh Rh Rh Rh Rh Rh Rh Rh Rh Rh Rh Rh Si Si Si N N N N Si Si Si N N N N Si Si Si N N N N Si Si Si N N N N Si Si Si N N N N Si Si Si N N N N Si Si Si N N N N Si Si Si N N N N Si Si Si N N N N Si Si Si N N N N Si Si Si N N N N Si Si Si N N N N Si Si Si N N N N Si Si Si N N N N Si Si Si N N N N Si Si Si N N N N Si Si Si N N N N Si Si Si N N N N N", "lowest_form_A": [[-5.71, 11.63, 1.37], [-0.47, 2.35, 1.54], [-1.8, 4.59, 1.66], [-3.11, 6.84, 1.65], [-4.36, 9.4, 1.65], [3.65, 0.03, 1.66], [2.27, 2.32, 1.72], [0.87, 4.64, 1.72], [-0.51, 6.89, 1.37], [-1.77, 9.26, 1.48], [-0.43, 11.61, 1.4], [4.92, 2.31, 1.54], [3.58, 4.69, 1.72], [2.26, 6.99, 1.54], [0.9, 9.22, 1.62], [8.96, 0.0, 1.68], [7.53, 2.38, 1.62], [6.22, 4.76, 1.37], [4.87, 7.02, 1.66], [3.6, 9.34, 1.4], [11.73, 0.05, 1.62], [10.27, 2.33, 1.4], [8.9, 4.66, 1.48], [7.47, 7.04, 1.65], [6.3, 9.36, 1.48], [5.54, 6.32, 21.01], [5.15, 9.35, 21.0], [2.75, 7.55, 20.96], [4.5, 7.74, 21.07], [11.21, 1.06, 20.9], [6.91, 1.42, 20.9], [2.03, 9.16, 20.9], [-1.2, 10.26, 21.0], [5.16, 1.6, 20.96], [-4.02, 11.43, 21.01], [-2.27, 11.63, 21.07], [4.49, 4.95, 20.89], [0.19, 5.29, 20.89], [2.04, 1.4, 20.89], [-1.2, 2.49, 20.96], [-1.53, 5.52, 21.01], [9.48, 3.67, 21.0], [-2.23, 3.91, 21.07], [-2.25, 8.87, 20.9], [6.88, 9.14, 20.9], [8.8, 5.27, 20.9], [7.87, 1.4, 22.33], [1.57, 10.0, 22.33], [10.71, 0.25, 22.33], [8.96, 0.0, 22.29], [2.17, 6.68, 22.28], [6.59, 6.1, 22.42], [4.6, 10.22, 22.42], [1.18, 5.32, 22.3], [1.52, 2.25, 22.3], [4.01, 4.08, 22.3], [2.24, 3.88, 22.2], [-4.73, 10.64, 22.42], [-0.17, 10.3, 22.42], [4.7, 2.54, 22.28], [7.78, 9.15, 22.37], [8.34, 6.04, 22.37], [-2.68, 8.09, 22.37], [-4.48, 7.76, 22.28], [9.01, 2.75, 22.42], [-0.16, 2.42, 22.28], [-1.86, 6.54, 22.42], [-4.48, 10.87, 3.79], [0.88, 1.52, 3.76], [-0.48, 3.83, 3.82], [-1.78, 6.19, 3.78], [-3.11, 8.51, 3.75], [-1.78, 10.86, 3.8], [3.62, 1.54, 3.82], [2.23, 3.87, 3.87], [0.88, 6.22, 3.75], [-0.46, 8.51, 3.8], [0.88, 10.84, 3.78], [6.28, 1.52, 3.68], [4.94, 3.87, 3.76], [3.55, 6.24, 3.81], [2.25, 8.55, 3.68], [3.59, 10.85, 3.79], [8.95, 1.55, 3.79], [7.6, 3.88, 3.79], [6.25, 6.2, 3.79], [4.91, 8.54, 3.79], [6.28, 10.86, 3.81], [11.62, 1.54, 3.69], [10.29, 3.85, 3.79], [8.92, 6.18, 3.75], [7.61, 8.57, 3.75], [-3.14, 10.06, 5.96], [2.22, 0.78, 5.95], [0.86, 3.09, 6.01], [-0.43, 5.43, 5.93], [-1.8, 7.73, 5.97], [-0.47, 10.06, 5.98], [4.94, 0.77, 5.98], [3.58, 3.07, 6.01], [2.24, 5.43, 6.0], [0.89, 7.75, 5.97], [2.22, 10.05, 5.92], [7.61, 0.76, 5.94], [6.26, 3.08, 5.95], [4.9, 5.4, 5.93], [3.55, 7.76, 5.97], [4.92, 10.06, 5.99], [10.3, 0.74, 5.95], [8.96, 3.1, 5.97], [7.59, 5.42, 5.95], [6.27, 7.75, 5.96], [-5.83, 10.08, 5.97], [12.97, 0.77, 5.98], [11.64, 3.06, 5.98], [10.29, 5.42, 5.95], [-4.49, 7.75, 5.88], [-1.84, 9.31, 8.18], [3.54, 0.01, 8.09], [2.22, 2.31, 8.16], [0.89, 4.65, 8.15], [-0.44, 6.98, 8.13], [0.83, 9.28, 8.18], [6.26, 0.01, 8.14], [4.91, 2.33, 8.26], [3.58, 4.63, 8.15], [2.22, 6.94, 8.26], [3.54, 9.26, 8.14], [8.95, -0.06, 8.07], [7.62, 2.32, 8.11], [6.25, 4.62, 8.08], [4.9, 6.93, 8.08], [6.26, 9.25, 8.18], [4.94, 11.56, 8.2], [10.32, 2.28, 8.13], [8.98, 4.64, 8.14], [7.64, 6.99, 8.13], [-4.49, 9.25, 8.14], [0.87, -0.01, 8.14], [-0.44, 2.3, 8.27], [-1.76, 4.65, 8.08], [-3.19, 6.98, 8.13], [-0.54, 8.54, 10.46], [-1.86, 11.0, 10.29], [3.54, 1.69, 10.51], [2.24, 3.87, 10.28], [0.8, 6.19, 10.49], [2.1, 8.56, 10.36], [0.84, 10.84, 10.31], [6.36, 1.56, 10.34], [4.94, 3.94, 10.5], [3.45, 6.1, 10.52], [4.81, 8.38, 10.29], [3.57, 10.76, 10.32], [8.98, 1.31, 10.28], [7.51, 3.93, 10.28], [6.32, 6.18, 10.18], [7.59, 8.48, 10.47], [6.27, 10.75, 10.46], [11.65, 1.37, 10.37], [10.54, 3.9, 10.27], [8.96, 6.19, 10.48], [-3.16, 8.55, 10.47], [-4.52, 10.8, 10.19], [0.93, 1.45, 10.52], [-0.28, 3.79, 10.5], [-1.84, 6.26, 10.18], [5.64, 6.35, 12.33], [5.26, 9.49, 12.33], [2.86, 7.52, 12.38], [4.62, 7.83, 12.38], [11.28, 1.22, 12.4], [6.79, 1.43, 12.4], [2.19, 9.09, 12.38], [-1.11, 10.11, 12.32], [5.1, 1.58, 12.37], [-4.0, 11.39, 12.31], [-2.22, 11.51, 12.38], [4.51, 5.01, 12.28], [0.17, 5.29, 12.28], [2.09, 1.38, 12.28], [-1.15, 2.58, 12.37], [-1.54, 5.58, 12.32], [9.4, 3.8, 12.55], [11.14, 3.96, 12.4], [-2.13, 8.72, 12.28], [6.98, 9.29, 12.28], [8.76, 5.35, 12.39], [7.89, 1.42, 13.7], [1.6, 10.03, 13.67], [10.72, 0.26, 13.68], [8.97, 0.03, 13.62], [2.28, 6.68, 13.77], [6.55, 6.36, 13.8], [4.74, 10.3, 13.76], [1.21, 5.29, 13.68], [1.58, 2.3, 13.69], [3.98, 4.11, 13.68], [2.26, 3.9, 13.59], [-4.47, 10.61, 13.78], [-0.15, 10.17, 13.75], [4.64, 2.49, 13.78], [7.96, 9.21, 13.72], [8.28, 6.22, 13.76], [-2.71, 7.95, 13.72], [-4.45, 7.81, 13.7], [8.9, 2.86, 13.87], [-0.15, 2.53, 13.79], [-2.0, 6.38, 13.79], [5.53, 6.36, 15.2], [5.2, 9.4, 15.18], [2.74, 7.59, 15.19], [4.49, 7.78, 15.16], [11.22, 1.06, 15.18], [6.94, 1.44, 15.18], [2.04, 9.2, 15.17], [-1.17, 10.23, 15.18], [5.2, 1.63, 15.19], [-3.96, 11.47, 15.2], [4.5, 0.02, 15.16], [4.5, 4.93, 15.16], [0.24, 5.33, 15.15], [2.03, 1.44, 15.16], [-1.18, 2.47, 15.19], [-1.51, 5.5, 15.2], [9.45, 3.71, 15.27], [11.21, 3.89, 15.18], [-2.21, 8.81, 15.17], [6.95, 9.21, 15.16], [8.75, 5.33, 15.22], [7.92, 1.43, 16.61], [1.54, 10.04, 16.6], [10.72, 0.21, 16.6], [8.97, 0.02, 16.6], [2.24, 6.74, 16.62], [6.5, 6.34, 16.65], [4.72, 10.24, 16.63], [1.21, 5.31, 16.6], [1.54, 2.28, 16.6], [4.0, 4.08, 16.6], [2.25, 3.89, 16.58], [-4.48, 10.63, 16.63], [-0.21, 10.21, 16.63], [4.72, 2.48, 16.63], [7.93, 9.2, 16.61], [8.26, 6.18, 16.64], [-2.72, 7.97, 16.61], [-4.47, 7.78, 16.62], [8.95, 2.86, 16.68], [-0.21, 2.46, 16.63], [-1.99, 6.36, 16.64], [5.53, 6.35, 18.09], [5.19, 9.38, 18.07], [2.74, 7.58, 18.07], [4.48, 7.77, 18.09], [11.22, 1.04, 18.05], [6.94, 1.44, 18.05], [2.01, 9.18, 18.05], [-1.19, 10.23, 18.08], [5.19, 1.62, 18.07], [-3.98, 11.45, 18.09], [4.48, 0.01, 18.09], [4.5, 4.92, 18.05], [0.23, 5.33, 18.04], [2.01, 1.42, 18.05], [-1.2, 2.47, 18.07], [-1.52, 5.51, 18.09], [9.46, 3.7, 18.11], [-2.23, 3.89, 18.1], [-2.22, 8.8, 18.06], [6.94, 9.21, 18.05], [8.73, 5.3, 18.07], [7.93, 1.42, 19.49], [1.53, 10.04, 19.48], [10.71, 0.19, 19.48], [8.96, 0.0, 19.51], [2.24, 6.73, 19.49], [6.51, 6.33, 19.54], [4.7, 10.22, 19.52], [1.2, 5.31, 19.48], [1.53, 2.27, 19.48], [3.99, 4.07, 19.48], [2.24, 3.88, 19.49], [-4.5, 10.61, 19.53], [-0.22, 10.23, 19.53], [4.71, 2.46, 19.5], [7.91, 9.18, 19.49], [8.26, 6.16, 19.51], [-2.73, 7.97, 19.49], [-4.48, 7.77, 19.52], [8.96, 2.84, 19.54], [-0.22, 2.46, 19.5], [-2.0, 6.37, 19.54], [8.98, 3.0, 11.09]], "top_of_the_easiest_route_A": [[-5.71, 11.63, 1.37], [-0.47, 2.35, 1.54], [-1.8, 4.59, 1.66], [-3.11, 6.84, 1.65], [-4.36, 9.4, 1.65], [3.65, 0.03, 1.66], [2.27, 2.32, 1.72], [0.87, 4.64, 1.72], [-0.51, 6.89, 1.37], [-1.77, 9.26, 1.48], [-0.43, 11.61, 1.4], [4.92, 2.31, 1.54], [3.58, 4.69, 1.72], [2.26, 6.99, 1.54], [0.9, 9.22, 1.62], [8.96, 0.0, 1.68], [7.53, 2.38, 1.62], [6.22, 4.76, 1.37], [4.87, 7.02, 1.66], [3.6, 9.34, 1.4], [11.73, 0.05, 1.62], [10.27, 2.33, 1.4], [8.9, 4.66, 1.48], [7.47, 7.04, 1.65], [6.3, 9.36, 1.48], [5.54, 6.32, 21.01], [5.15, 9.35, 21.0], [2.75, 7.55, 20.96], [4.5, 7.74, 21.07], [11.21, 1.06, 20.9], [6.91, 1.42, 20.9], [2.03, 9.16, 20.9], [-1.2, 10.26, 21.0], [5.16, 1.6, 20.96], [-4.02, 11.43, 21.01], [-2.27, 11.63, 21.07], [4.49, 4.95, 20.89], [0.19, 5.29, 20.89], [2.04, 1.4, 20.89], [-1.2, 2.49, 20.96], [-1.53, 5.52, 21.01], [9.48, 3.67, 21.0], [-2.23, 3.91, 21.07], [-2.25, 8.87, 20.9], [6.88, 9.14, 20.9], [8.8, 5.27, 20.9], [7.87, 1.4, 22.33], [1.57, 10.0, 22.33], [10.71, 0.25, 22.33], [8.96, 0.0, 22.29], [2.17, 6.68, 22.28], [6.59, 6.1, 22.42], [4.6, 10.22, 22.42], [1.18, 5.32, 22.3], [1.52, 2.25, 22.3], [4.01, 4.08, 22.3], [2.24, 3.88, 22.2], [-4.73, 10.64, 22.42], [-0.17, 10.3, 22.42], [4.7, 2.54, 22.28], [7.78, 9.15, 22.37], [8.34, 6.04, 22.37], [-2.68, 8.09, 22.37], [-4.48, 7.76, 22.28], [9.01, 2.75, 22.42], [-0.16, 2.42, 22.28], [-1.86, 6.54, 22.42], [-4.48, 10.86, 3.79], [0.88, 1.52, 3.76], [-0.48, 3.83, 3.82], [-1.79, 6.18, 3.79], [-3.11, 8.5, 3.74], [-1.77, 10.83, 3.77], [3.63, 1.53, 3.81], [2.23, 3.87, 3.86], [0.87, 6.23, 3.74], [-0.46, 8.5, 3.8], [0.89, 10.84, 3.79], [6.29, 1.52, 3.69], [4.95, 3.87, 3.76], [3.55, 6.24, 3.83], [2.25, 8.55, 3.69], [3.6, 10.84, 3.8], [8.96, 1.55, 3.8], [7.6, 3.88, 3.8], [6.25, 6.19, 3.8], [4.91, 8.54, 3.8], [6.28, 10.85, 3.81], [11.62, 1.54, 3.69], [10.29, 3.85, 3.8], [8.92, 6.17, 3.75], [7.6, 8.56, 3.75], [-3.13, 10.05, 5.94], [2.22, 0.77, 5.94], [0.86, 3.09, 6.0], [-0.44, 5.42, 5.94], [-1.79, 7.73, 5.96], [-0.45, 10.04, 5.97], [4.95, 0.73, 5.93], [3.58, 3.06, 5.96], [2.23, 5.43, 5.98], [0.91, 7.74, 5.98], [2.23, 10.06, 5.95], [7.63, 0.76, 5.95], [6.28, 3.06, 5.95], [4.91, 5.39, 5.95], [3.57, 7.74, 6.0], [4.93, 10.06, 6.0], [10.31, 0.74, 5.95], [8.97, 3.09, 5.98], [7.6, 5.41, 5.97], [6.27, 7.74, 5.97], [-5.82, 10.07, 5.97], [12.97, 0.76, 5.98], [11.64, 3.06, 5.98], [10.29, 5.41, 5.96], [-4.49, 7.74, 5.88], [-1.82, 9.3, 8.18], [3.54, -0.04, 8.06], [2.18, 2.28, 8.14], [0.87, 4.65, 8.13], [-0.44, 6.98, 8.14], [0.85, 9.27, 8.18], [6.3, -0.04, 8.13], [4.98, 2.16, 8.11], [3.54, 4.62, 8.18], [2.24, 6.93, 8.27], [3.55, 9.26, 8.16], [8.98, -0.04, 8.13], [7.69, 2.32, 8.18], [6.29, 4.6, 8.14], [4.94, 6.93, 8.12], [6.27, 9.25, 8.18], [4.95, 11.55, 8.21], [10.35, 2.28, 8.15], [8.99, 4.64, 8.18], [7.64, 6.97, 8.15], [-4.48, 9.24, 8.13], [0.87, -0.02, 8.13], [-0.44, 2.3, 8.26], [-1.76, 4.65, 8.09], [-3.18, 6.98, 8.13], [-0.53, 8.58, 10.45], [-1.85, 11.06, 10.28], [3.63, 1.86, 10.47], [2.14, 3.91, 10.3], [0.79, 6.2, 10.5], [2.11, 8.57, 10.36], [0.88, 10.86, 10.31], [6.47, 1.57, 10.37], [5.23, 4.02, 10.98], [3.46, 6.09, 10.59], [4.82, 8.38, 10.29], [3.59, 10.77, 10.36], [9.05, 1.5, 10.31], [7.75, 3.84, 10.39], [6.37, 6.21, 10.25], [7.62, 8.5, 10.48], [6.3, 10.77, 10.49], [11.66, 1.39, 10.37], [10.47, 3.83, 10.3], [8.99, 6.2, 10.48], [-3.15, 8.57, 10.47], [-4.5, 10.81, 10.18], [0.96, 1.47, 10.51], [-0.33, 3.81, 10.48], [-1.83, 6.26, 10.18], [5.62, 6.44, 12.38], [5.24, 9.56, 12.32], [2.85, 7.54, 12.38], [4.61, 7.91, 12.39], [11.22, 1.25, 12.39], [6.76, 1.44, 12.42], [2.16, 9.1, 12.38], [-1.14, 10.17, 12.32], [5.08, 1.67, 12.39], [-4.01, 11.44, 12.3], [-2.24, 11.59, 12.36], [4.46, 5.16, 12.48], [0.14, 5.31, 12.29], [2.09, 1.43, 12.27], [-1.2, 2.61, 12.37], [-1.58, 5.59, 12.32], [9.3, 3.78, 12.34], [11.08, 3.98, 12.38], [-2.15, 8.78, 12.28], [6.97, 9.35, 12.27], [8.72, 5.39, 12.35], [7.88, 1.44, 13.69], [1.58, 10.05, 13.67], [10.69, 0.29, 13.69], [8.95, 0.04, 13.62], [2.24, 6.71, 13.78], [6.54, 6.42, 13.83], [4.73, 10.34, 13.76], [1.18, 5.32, 13.69], [1.55, 2.32, 13.68], [3.94, 4.14, 13.78], [2.23, 3.92, 13.62], [-4.47, 10.64, 13.77], [-0.17, 10.2, 13.75], [4.61, 2.52, 13.83], [7.95, 9.25, 13.7], [8.26, 6.25, 13.75], [-2.73, 7.98, 13.71], [-4.47, 7.84, 13.68], [8.87, 2.88, 13.76], [-0.18, 2.54, 13.77], [-2.03, 6.39, 13.79], [5.51, 6.39, 15.23], [5.19, 9.42, 15.18], [2.72, 7.61, 15.2], [4.47, 7.81, 15.16], [11.19, 1.08, 15.18], [6.93, 1.46, 15.18], [2.02, 9.22, 15.17], [-1.19, 10.24, 15.18], [5.19, 1.65, 15.21], [-3.98, 11.49, 15.19], [4.49, 0.03, 15.16], [4.49, 4.96, 15.22], [0.22, 5.34, 15.16], [2.0, 1.45, 15.15], [-1.2, 2.49, 15.19], [-1.53, 5.52, 15.2], [9.43, 3.73, 15.18], [11.19, 3.91, 15.16], [-2.22, 8.82, 15.17], [6.94, 9.24, 15.15], [8.74, 5.34, 15.19], [7.92, 1.45, 16.6], [1.53, 10.06, 16.6], [10.7, 0.22, 16.6], [8.96, 0.03, 16.6], [2.22, 6.76, 16.62], [6.5, 6.36, 16.66], [4.72, 10.26, 16.63], [1.2, 5.32, 16.6], [1.53, 2.3, 16.6], [3.99, 4.09, 16.64], [2.24, 3.9, 16.6], [-4.49, 10.64, 16.63], [-0.22, 10.23, 16.63], [4.71, 2.49, 16.65], [7.92, 9.21, 16.6], [8.25, 6.18, 16.63], [-2.73, 7.98, 16.61], [-4.48, 7.79, 16.61], [8.94, 2.88, 16.63], [-0.22, 2.47, 16.63], [-2.01, 6.37, 16.64], [5.52, 6.36, 18.11], [5.19, 9.39, 18.07], [2.73, 7.59, 18.07], [4.48, 7.78, 18.09], [11.21, 1.05, 18.05], [6.94, 1.46, 18.05], [2.0, 9.19, 18.05], [-1.2, 10.24, 18.08], [5.19, 1.62, 18.08], [-3.99, 11.46, 18.09], [4.48, 0.01, 18.09], [4.5, 4.93, 18.07], [0.22, 5.34, 18.04], [2.0, 1.42, 18.04], [-1.2, 2.48, 18.07], [-1.53, 5.51, 18.09], [9.45, 3.71, 18.08], [-2.24, 3.9, 18.09], [-2.22, 8.81, 18.06], [6.94, 9.22, 18.05], [8.73, 5.31, 18.06], [7.93, 1.43, 19.48], [1.52, 10.04, 19.48], [10.71, 0.19, 19.48], [8.96, 0.01, 19.51], [2.23, 6.74, 19.49], [6.51, 6.33, 19.55], [4.7, 10.22, 19.53], [1.2, 5.31, 19.48], [1.52, 2.28, 19.48], [3.99, 4.07, 19.49], [2.24, 3.89, 19.5], [-4.5, 10.61, 19.53], [-0.22, 10.23, 19.53], [4.7, 2.46, 19.5], [7.91, 9.18, 19.49], [8.26, 6.16, 19.5], [-2.73, 7.97, 19.49], [-4.48, 7.77, 19.52], [8.96, 2.85, 19.52], [-0.23, 2.46, 19.5], [-2.01, 6.37, 19.54], [4.59, 3.52, 9.34]]}, "run_times": ["search for forms and paths on the learned potential PET-MAD, 18 runs (108 to 294 atoms): 1 to 4,041 s each on 8 vCPUs (AMD EPYC, AMD EPYC 9755, Intel Xeon).", "search for forms and paths on the learned potential PET-MAD, 3 runs (108 to 294 atoms): 20 to 19,404 s each on 16 vCPUs (AMD EPYC, AMD EPYC 9755, Intel Xeon 6975P-C).", "r²SCAN relaxations of forms, paths and saddles in the DFT code, 30 runs (293 to 294 atoms): 252 to 2,373 s each on 16 vCPUs (AMD EPYC, Intel Xeon).", "force constants on the learned potential PET-MAD, from which DFT's optimiser starts, 2 runs (108 to 293 atoms): 39 to 134 s each on 8 vCPUs (AMD EPYC 9755).", "r²SCAN relaxations of forms, paths and saddles in the DFT code, 2 runs (108 to 293 atoms): 15 to 21 s each on one H100.", "r²SCAN single point, with a search for lower electronic states, in the DFT code, 6 runs (108 to 293 atoms): 38 to 103 s each on one H100.", "PBEsol stresses of the perfect crystal, for its lattice, in the DFT code (1 atoms): 6 s on 16 vCPUs (AMD EPYC).", "PBEsol single point, with a search for lower electronic states, in the DFT code, 5 runs (108 to 294 atoms): 25 to 62 s each on one H100.", "RPBE stresses of the perfect crystal, for its lattice, in the DFT code (1 atoms): 5 s on 16 vCPUs (AMD EPYC).", "RPBE single point, with a search for lower electronic states, in the DFT code, 5 runs (108 to 294 atoms): 34 to 60 s each on one H100.", "r²SCAN single point, with a search for lower electronic states, in the DFT code, 11 runs (294 atoms): 1,610 to 4,720 s each on 32 vCPUs (AMD EPYC, Intel Xeon, Intel Xeon 6975P-C, Intel Xeon Platinum 8488C).", "r²SCAN single point, with a search for lower electronic states, in the DFT code (293 atoms): 112 s on one H200.", "PBEsol single point, with a search for lower electronic states, in the DFT code, 2 runs (108 to 293 atoms): 21 to 47 s each on one H200.", "RPBE single point, with a search for lower electronic states, in the DFT code, 2 runs (108 to 293 atoms): 22 to 56 s each on one H200.", "r²SCAN relaxations of forms, paths and saddles in the DFT code, 4 runs (108 to 109 atoms): 277 to 418 s each on 8 vCPUs (AMD EPYC, Intel Xeon).", "PBEsol single point, with a search for lower electronic states, in the DFT code, 2 runs (109 atoms): 154 to 305 s each on 16 vCPUs (AMD EPYC).", "RPBE single point, with a search for lower electronic states, in the DFT code, 2 runs (109 atoms): 165 to 391 s each on 16 vCPUs (AMD EPYC, Intel Xeon)."]}